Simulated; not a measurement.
{"material": "Cmcm TiSi₂(021) on Fm-3m HfO₂(110)", "family": "metals on semiconductors and insulators", "design": {"substrate": "HfO2 Fm-3m", "film": "TiSi2 Cmcm", "fit": 1}, "method": "One abrupt interface between two stoichiometric slabs in vacuum, at 0 K, with the film strained to the substrate. Indices are on the axes of each space group's standard setting. Each crystal was relaxed beforehand in r²SCAN+rVV10 in VASP. The learned potential PET-MAD ranked its faces and endings, and with D3 chose the arrangement, and but for magnetic metals and some other magnets set the film's thinning and inner displacements and each slab's far face, which DFT holds as they are. r²SCAN+rVV10 in our DFT code (PAW, 480 eV, dipole correction) relaxed up to 6 Å on each side of the interface, and the same atoms of each slab alone, for up to three pairs of endings. The values are those of the pair with the highest work of separation less the cost of its two cuts, which is the potential's less what the bare slabs gain in DFT. Band edges are those of the unstrained bulk crystals in HSE06, plus any spin–orbit shift from r²SCAN in VASP, lined up by the atoms' potentials in each slab's middle, and followed to the interface along any field there.", "check_against_measurements": {"summary": "The barriers were compared with published measurements on 249 pairs, whatever face was measured and with a pair's two barriers related by its measured gap, and were 0.45 eV off for electrons and 0.53 for holes (root mean square), with the largest misses on wide gaps. Their differences between two substrates under one metal beat predicting none, though for electrons only narrowly without the gaps of over 5 eV, but those between two metals on one substrate didn't: they were 0.44 eV off against 0.38, though 70% of those measured at 0.2 eV or more had the right sign. The works were compared with those of 62 pairs, mostly from liquid drops on ceramics or glass and then raised by 28% (the median by which the solid metals' calculated surface energies exceed their liquids' measured surface tensions), and were 0.76 J/m² too high on average, most of all on nitrides, SiC and diamond, and their differences were worse than predicting none (1.04 against 0.54 J/m²). The dipole is unchecked. Where two metals' barriers were calculated to differ by 0.65 eV or more, the measured difference was typically a third of that, so a ranking of metals is the calculation's, and may not hold in real contacts. The 25 electron barriers that were calculated at 0.6 eV or less, with 1.5 eV or more for holes, were 0.5 eV too low on average. About a fifth of the library was added after this comparison: most of its magnets, ordered alloys and semimetals, every crystal of over 24 atoms, and those with Pr, Nd or a noble gas. Eleven electron barriers with those metals, seven of them Cr's, were then 0.77 eV off, or 0.43 without Cr on BN, which was 2.2 eV too low. Three more were stopped unfinished.", "properties": {"electron barrier": {"bar": "missed, with an error in a change of substrate of 0.63 eV, against a bar of 0.40 and 1.31 for predicting no change", "least_change_taken_as_resolved": "0.65 eV"}, "hole barrier": {"bar": "missed, with an error in a change of substrate of 0.80 eV, against a bar of 0.40 and 1.71 for predicting no change", "least_change_taken_as_resolved": "0.8 eV"}}, "failed": {"a barrier's change between two metals on one substrate": "an error of 0.44 eV, against a bar of 0.40 and 0.38 for predicting no change", "work of separation": "an error in a change of 1.04 J/m², against a bar of 0.45 and 0.54 for predicting no change"}}, "known_limit": "Against measurements of liquid metals on crystals with a gap, this method's works of separation did worse than predicting no change. They are those of ideal, clean faces, and can be many times the measured ones, above all on diamond, SiC and nitrides. Our DFT code often warns that a k-mesh, which is shifted off Γ, lacks the crystal's symmetry. For 107 bulk crystals with that warning, the HSE06 gaps were within 0.1 eV of VASP's. Its effect on the slabs is untested.", "warnings": ["Nothing tests whether the two crystals would react, or whether this interface could be grown. Other faces, endings or oxygen contents can give very different values."], "caution": "Some of these results are doubtful; see the notes after them.", "substrate": {"formula": "HfO2", "space_group": "Fm-3m", "lattice_lengths_A": [5.038, 5.038, 5.038], "face": "(110)", "cells_in_the_ending": 1, "outer_planes_before_relaxing": "HfO₂, HfO₂ at 1.8 Å", "hse06_gap_eV": 5.43, "r2scan_rvv10_gap_without_spin_orbit_coupling_eV": 4.29, "spin_orbit_coupling_included": true, "bare_ionisation_energy_eV": 6.61, "bare_electron_affinity_eV": 1.18}, "film": {"formula": "TiSi2", "space_group": "Cmcm", "lattice_lengths_A": [3.522, 13.501, 3.563], "face": "(021)", "cells_in_the_ending": 1, "outer_planes_before_relaxing": "Si, Si at 0.4 Å, Ti₂ at 1.2 Å, Si at 1.9 Å", "note": "The lattice lengths are the unstrained crystal's, and the bare levels the strained film's.", "bare_work_function_eV": 4.91}, "fit": "2 cells of TiSi₂(021) on 3 of HfO₂(110), with [100] along [1-10], in 53.8 Å² and 147 atoms; the film is strained by +1.1% and −1.0% in the plane and −0.1% along its normal", "values": {"electron_barrier_eV": 1.42, "hole_barrier_eV": 4.01, "work_of_separation_J_per_m2": 1.23, "shortest_distance_across_A": 1.7, "interface_dipole_eV": 2.32}, "standard_errors": {}, "definitions": {"electron_barrier_eV": "The substrate's conduction edge less the Fermi level.", "hole_barrier_eV": "The Fermi level less the substrate's valence edge.", "work_of_separation_J_per_m2": "The energy to part the interface into two relaxed slabs, with the film still strained.", "shortest_distance_across_A": "The shortest distance between an atom of the substrate and one of the film.", "interface_dipole_eV": "How far joining raises the film's levels against the substrate's, from where a common vacuum level puts them."}, "search": ["the learned potential PET-MAD, with D3's dispersion, relaxed 32 placings, and has a work of separation of 1.47 J/m² for this one", "HfO₂ ends, before relaxing and in one cell of its face, in HfO₂, HfO₂ at 1.8 Å", "TiSi₂ ends, before relaxing and in one cell of its face, in Si, Si at 0.4 Å, Ti₂ at 1.2 Å, Si at 1.9 Å"], "other_endings": [], "bonding": "shortest distance across 1.70 Å (Si–O, the film's atom first); contacts within 1.17 times their covalent radii and 0.7 Å of both atoms' shortest: Si–O 3.7 per nm² at 1.70–1.75 Å, Si–Hf 3.7 per nm² at 2.76–2.93 Å, Ti–Hf 1.9 per nm² at 3.60 Å", "structure": {"cell_A": [[3.562, 0.0, 0.0], [0.0, 15.114, 0.0], [0.0, 0.0, 44.8]], "symbols": "Hf O O Hf O O Hf O O Hf O O Hf O O Hf O O Hf O O Hf O O Hf O O Hf O O Hf O O Hf O O Hf O O Hf O O Hf O O Hf O O Hf O O Hf O O Hf O O Hf O O Hf O O Hf O O Hf O O Hf O O Hf O O Hf O O Hf O O Hf O O Hf O O Hf O O Hf O O Hf O O Hf O O Si Si Ti Ti Si Si Si Si Ti Ti Si Si Si Si Ti Ti Si Si Si Si Ti Ti Si Si Si Si Ti Ti Si Si Si Si Ti Ti Si Si Si Si Ti Ti Si Si Si Si Ti Ti Si Si", "substrate_atoms": 99, "positions_from_the_learned_potential_A": [[0.0, 15.11, 6.83], [1.78, 1.21, 6.57], [1.78, 3.82, 6.57], [1.78, 2.52, 8.22], [0.0, 3.76, 8.4], [0.0, 1.26, 8.4], [3.56, 0.0, 10.25], [1.78, 1.26, 10.18], [1.78, 3.78, 10.18], [1.78, 2.52, 11.96], [0.0, 3.78, 11.96], [3.56, 1.26, 11.96], [0.0, 0.0, 13.74], [1.78, 1.26, 13.74], [1.78, 3.78, 13.74], [1.78, 2.52, 15.52], [0.0, 3.78, 15.52], [0.0, 1.26, 15.52], [0.0, 0.0, 17.31], [1.78, 1.26, 17.31], [1.78, 3.78, 17.31], [1.78, 2.52, 19.09], [0.0, 3.78, 19.09], [0.0, 1.26, 19.09], [3.56, 15.07, 20.81], [1.78, 1.31, 20.91], [1.78, 3.8, 20.94], [1.78, 2.48, 22.61], [0.0, 3.76, 22.8], [0.0, 1.23, 22.7], [3.56, 14.99, 24.3], [1.78, 1.35, 24.54], [1.78, 3.75, 24.71], [0.0, 5.03, 6.83], [1.78, 6.25, 6.57], [1.78, 8.86, 6.57], [1.78, 7.55, 8.22], [0.0, 8.8, 8.4], [0.0, 6.3, 8.4], [3.56, 5.04, 10.25], [1.78, 6.3, 10.18], [1.78, 8.82, 10.18], [1.78, 7.56, 11.96], [0.0, 8.82, 11.96], [3.56, 6.3, 11.96], [0.0, 5.04, 13.74], [1.78, 6.3, 13.74], [1.78, 8.82, 13.74], [1.78, 7.56, 15.52], [0.0, 8.82, 15.52], [0.0, 6.3, 15.52], [0.0, 5.04, 17.31], [1.78, 6.3, 17.31], [1.78, 8.82, 17.31], [1.78, 7.56, 19.09], [0.0, 8.82, 19.09], [0.0, 6.3, 19.09], [3.56, 5.05, 20.84], [1.78, 6.29, 20.97], [1.78, 8.8, 20.91], [1.78, 7.66, 22.72], [0.0, 8.78, 22.61], [0.0, 6.31, 22.93], [3.56, 5.02, 24.52], [1.78, 6.23, 24.96], [1.78, 8.81, 24.47], [0.0, 10.07, 6.83], [1.78, 11.29, 6.57], [1.78, 13.9, 6.57], [1.78, 12.59, 8.22], [0.0, 13.84, 8.4], [0.0, 11.34, 8.4], [3.56, 10.08, 10.25], [1.78, 11.34, 10.18], [1.78, 13.86, 10.18], [1.78, 12.59, 11.96], [0.0, 13.85, 11.96], [3.56, 11.34, 11.96], [0.0, 10.08, 13.74], [1.78, 11.34, 13.74], [1.78, 13.85, 13.74], [1.78, 12.59, 15.52], [0.0, 13.85, 15.52], [0.0, 11.34, 15.52], [0.0, 10.08, 17.31], [1.78, 11.34, 17.31], [1.78, 13.85, 17.31], [1.78, 12.59, 19.09], [0.0, 13.85, 19.09], [0.0, 11.34, 19.09], [3.56, 10.11, 20.79], [1.78, 11.34, 20.84], [1.78, 13.91, 20.83], [1.78, 12.56, 22.68], [3.56, 13.79, 22.59], [3.56, 11.31, 22.56], [3.56, 10.1, 24.23], [1.78, 11.3, 24.28], [1.78, 13.97, 24.32], [1.79, 8.11, 38.23], [1.79, 4.67, 37.85], [0.01, 9.71, 37.19], [0.0, 6.52, 36.94], [0.01, 3.95, 36.35], [1.79, 8.34, 35.92], [1.79, 6.1, 35.14], [0.01, 10.64, 34.73], [0.01, 8.09, 34.07], [0.0, 4.83, 33.79], [1.79, 9.85, 33.18], [1.79, 6.76, 32.81], [1.79, 4.54, 31.98], [0.01, 9.0, 31.58], [0.01, 6.48, 30.94], [0.01, 3.24, 30.71], [1.79, 8.21, 29.95], [1.79, 5.19, 29.66], [0.01, 10.4, 28.96], [0.01, 7.35, 28.2], [0.0, 4.79, 27.92], [1.79, 9.17, 27.51], [1.79, 6.3, 26.73], [1.78, 2.43, 25.87], [0.01, 0.56, 38.23], [0.01, 12.23, 37.85], [1.79, 2.15, 37.19], [1.79, 14.08, 36.94], [1.79, 11.5, 36.35], [0.01, 0.79, 35.92], [0.0, 13.66, 35.14], [1.79, 3.08, 34.73], [1.79, 0.54, 34.07], [1.79, 12.39, 33.79], [0.01, 2.3, 33.18], [0.01, 14.32, 32.81], [0.01, 12.1, 31.98], [1.79, 1.48, 31.61], [1.79, 14.04, 30.99], [1.79, 10.77, 30.73], [0.01, 0.7, 30.08], [0.01, 12.71, 29.71], [1.79, 3.04, 28.74], [1.79, 14.98, 28.46], [1.79, 12.41, 27.98], [0.01, 1.67, 27.66], [0.0, 14.23, 27.04], [0.01, 10.97, 26.76]], "relaxed_positions_A": [[0.0, 15.11, 6.83], [1.78, 1.21, 6.57], [1.78, 3.82, 6.57], [1.78, 2.52, 8.22], [0.0, 3.76, 8.4], [0.0, 1.26, 8.4], [3.56, 0.0, 10.25], [1.78, 1.26, 10.18], [1.78, 3.78, 10.18], [1.78, 2.52, 11.96], [0.0, 3.78, 11.96], [3.56, 1.26, 11.96], [0.0, 0.0, 13.74], [1.78, 1.26, 13.74], [1.78, 3.78, 13.74], [1.78, 2.52, 15.52], [0.0, 3.78, 15.52], [0.0, 1.26, 15.52], [0.0, 0.0, 17.31], [1.78, 1.26, 17.31], [1.78, 3.78, 17.31], [1.78, 2.52, 19.09], [0.0, 3.78, 19.09], [0.0, 1.26, 19.09], [3.56, 15.09, 20.86], [1.78, 1.46, 20.92], [1.78, 3.94, 21.06], [1.78, 2.48, 22.7], [-0.0, 3.58, 23.06], [-0.0, 1.11, 22.69], [3.56, 14.98, 24.36], [1.78, 1.42, 24.58], [1.78, 3.84, 25.09], [0.0, 5.03, 6.83], [1.78, 6.25, 6.57], [1.78, 8.86, 6.57], [1.78, 7.55, 8.22], [0.0, 8.8, 8.4], [0.0, 6.3, 8.4], [3.56, 5.04, 10.25], [1.78, 6.3, 10.18], [1.78, 8.82, 10.18], [1.78, 7.56, 11.96], [0.0, 8.82, 11.96], [3.56, 6.3, 11.96], [0.0, 5.04, 13.74], [1.78, 6.3, 13.74], [1.78, 8.82, 13.74], [1.78, 7.56, 15.52], [0.0, 8.82, 15.52], [0.0, 6.3, 15.52], [0.0, 5.04, 17.31], [1.78, 6.3, 17.31], [1.78, 8.82, 17.31], [1.78, 7.56, 19.09], [0.0, 8.82, 19.09], [0.0, 6.3, 19.09], [3.56, 5.15, 20.86], [1.78, 6.44, 20.86], [1.78, 8.98, 20.83], [1.78, 7.52, 22.82], [-0.0, 8.63, 22.61], [-0.0, 6.12, 22.69], [3.56, 5.08, 24.53], [1.78, 6.18, 24.39], [1.78, 8.83, 24.43], [0.0, 10.07, 6.83], [1.78, 11.29, 6.57], [1.78, 13.9, 6.57], [1.78, 12.59, 8.22], [0.0, 13.84, 8.4], [0.0, 11.34, 8.4], [3.56, 10.08, 10.25], [1.78, 11.34, 10.18], [1.78, 13.86, 10.18], [1.78, 12.59, 11.96], [0.0, 13.85, 11.96], [3.56, 11.34, 11.96], [0.0, 10.08, 13.74], [1.78, 11.34, 13.74], [1.78, 13.85, 13.74], [1.78, 12.59, 15.52], [0.0, 13.85, 15.52], [0.0, 11.34, 15.52], [0.0, 10.08, 17.31], [1.78, 11.34, 17.31], [1.78, 13.85, 17.31], [1.78, 12.59, 19.09], [0.0, 13.85, 19.09], [0.0, 11.34, 19.09], [3.56, 10.09, 20.83], [1.78, 11.52, 20.87], [1.78, 14.06, 20.82], [1.78, 12.5, 22.79], [3.56, 13.68, 22.63], [3.56, 11.18, 22.62], [3.56, 10.01, 24.29], [1.78, 11.31, 24.37], [1.78, 14.01, 24.35], [1.78, 8.14, 38.49], [1.78, 4.7, 38.11], [-0.0, 9.73, 37.45], [-0.0, 6.55, 37.2], [-0.0, 3.97, 36.61], [1.78, 8.37, 36.18], [1.78, 6.13, 35.39], [-0.0, 10.66, 34.98], [-0.0, 8.12, 34.32], [-0.0, 4.86, 34.05], [1.78, 9.88, 33.43], [1.78, 6.78, 33.07], [1.78, 4.57, 32.23], [-0.0, 9.02, 31.85], [-0.0, 6.47, 31.23], [-0.0, 3.25, 30.9], [1.78, 8.19, 30.28], [1.78, 5.18, 29.91], [-0.0, 10.46, 29.14], [-0.0, 7.38, 28.65], [-0.0, 4.87, 28.12], [1.78, 9.14, 27.83], [1.78, 6.55, 27.16], [1.78, 2.42, 26.02], [-0.0, 0.58, 38.49], [-0.0, 12.25, 38.11], [1.78, 2.17, 37.45], [1.78, 14.1, 37.2], [1.78, 11.53, 36.61], [-0.0, 0.81, 36.18], [-0.0, 13.68, 35.39], [1.78, 3.11, 34.98], [1.78, 0.56, 34.32], [1.78, 12.41, 34.05], [-0.0, 2.32, 33.43], [-0.0, 14.34, 33.07], [-0.0, 12.12, 32.23], [1.78, 1.5, 31.82], [1.78, 14.04, 31.21], [1.78, 10.77, 30.94], [-0.0, 0.7, 30.27], [-0.0, 12.72, 29.92], [1.78, 3.08, 28.88], [1.78, 14.96, 28.61], [1.78, 12.36, 28.16], [-0.0, 1.61, 27.8], [-0.0, 14.17, 27.18], [-0.0, 10.91, 26.9]], "largest_force_eV_per_A": 0.064}, "notes_on_the_results": {"warnings": ["The joined cell has rearranged, moving an atom of Si in TiSi₂ by 1.3 Å, and another search could end elsewhere."]}, "run_times": ["structure search with the learned potential PET-MAD and D3 (147 atoms): 319 s on 16 vCPUs (Intel Xeon).", "r²SCAN+rVV10 potentials and edges of a bulk crystal in our DFT code (3 atoms): 7 s on 16 vCPUs (Intel Xeon).", "HSE06 band edges of a bulk crystal in our DFT code (3 atoms): 8 s on 16 vCPUs (Intel Xeon).", "r²SCAN+rVV10 relaxation of a slab in our DFT code, 4 runs (48 to 147 atoms): 38 to 2,508 s each on 16 vCPUs (AMD EPYC, Intel Xeon).", "r²SCAN+rVV10 single point of a slab in our DFT code, 3 runs (48 to 147 atoms): 18 to 248 s each on 16 vCPUs (AMD EPYC)."]}